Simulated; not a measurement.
{"reaction": "In(OH)F2 + H2O → In(OH)2F + HF", "what": "Protolysis in the gas: the OH of H2O takes the place of F on In, and that leaves with its H.", "about": "One reaction of two uncharged molecules in the gas. The first is a precursor for atomic layer or chemical vapour deposition, a fragment of one or the product of its earlier exchanges, and the other a co-reactant, etchant, by-product or radical that it may meet. Such reactions run where doses overlap, and are only analogues of those on a surface. The reaction was listed by rule, so the same pair may react faster in another way, and its molecules may never have been made. Each is taken as a monomer, though some, such as BH3 and many of Al's, dimerise. Formulas show which atoms are joined, and no multiple bonds.", "method": {"program": "PySCF 2.15.1, in Gaussian basis sets with density fitting. Elements beyond Kr have scalar-relativistic core potentials, and lighter ones no relativity.", "search": "The learned potential OrbMol-v2 searched each molecule's shapes, conformers and spins. It sought the path from random guesses with the bonds half made, and by drawing the free molecules together, and followed each saddle down on both sides. Isomers of one complex are taken to interconvert freely.", "structures": "The lowest few forms of each molecule and the lowest path's saddles were relaxed in ωB97X-D3(BJ), in def2-TZVP with def2-SVP on C and H. So were that path's intermediates, and the reactants' complex and the deepest one where the potential binds them by over 34 kJ/mol, in one whole spin. That functional also gave the harmonic vibrations (by finite differences), the dipoles, the Mayer bond orders and the Hirshfeld charges, whose free atoms are spherical, spin-restricted Hartree–Fock ones.", "energies": "Single points on those structures in def2-TZVPD, with no counterpoise correction. ωB97M-V is the main method, and each molecule has the spin that is lowest in it. Open shells are unrestricted, and so is a singlet saddle, pair's complex or molecule with a partly filled d shell, where ωB97X-D3(BJ) finds that lower. Those states were tested for stability only in that functional, from which the others start. The d⁰ molecules of Cr, Ru and Os were tested too, unless a doubt says otherwise, but are taken as open shells only where all four functionals prefer that by 8 kJ/mol or more, since exact exchange favours it. Other singlet molecules are restricted and untested. r²SCAN has no exact exchange, and usually puts barriers too low. Spin–orbit coupling is left out, but for the levels of free O, OH and halogen atoms, which are from separate first-order PBE0 runs in our DFT code.", "CCSD(T)": "On restricted Hartree–Fock orbitals with a frozen core, in def2-TZVPP, plus MP2's change on going to def2-QZVPP. It isn't extrapolated to a complete basis. Transition metals' outer s and p shells, and the d shells of Ga to Br and In to I, are correlated in these valence bases with no counterpoise correction, which overbinds their saddles and complexes (by up to 26 kJ/mol, or 39%, in a few tests in MP2).", "thermal_terms": "Ideal gases at 1 bar, of rigid rotors with unscaled harmonic vibrations, each in one conformer. The entropy of modes under about 100 cm⁻¹ is damped by Grimme's formula. All the methods share these terms.", "rates": "Transition-state theory from the free reactants over each saddle, with Eckart's tunnelling. That is in series with their meeting, as hard spheres 5 Å across, and with the products' parting, by detailed balance with such a meeting (or for a single product, with its falling apart at kT/h). They're forward rates, in the limit of high pressure, with any complex in a steady state. An error of 10 kJ/mol changes one eightfold at 300 °C. The shared entropies' error can be tenfold too, and isn't in the spread."}, "known_errors": ["Against measurements on small molecules, ωB97M-V missed three of our five marks. Its reaction enthalpies are off by 7 kJ/mol on average (8%) in 27 cases with no transition metal, which passed, and by 20 (24%) in 14 with one, which missed. Its 16 rates of abstraction are off threefold on average, which passed. Its 12 other rates are off twentyfold, and their changes between like cases by 106%, which missed. The worst are its only two of transition metals: Ti(NMe2)4 with NH3 is ten million times too slow, for no known reason, and Fe(CO)4 with H2, which changes spin, 20,000 times too fast. Its 20 activation energies are off by 7 kJ/mol (42%), which missed. In that order CCSD(T), which lacks that Ti case, is off by 6%, 16%, elevenfold, eightfold and 21%. Four more cases have no calculated rate. Nearly all the rates are of silanes and germanes, and none is of Mo, W, Ru, Rh or Ir, nor of an exchange between centres, a silylation, an addition to an oxo or a transfer of O.", "In 47 random cases with a rate, most of them small, a separate search from other random starts gave one over ten times higher in 1 (2%), by 300,000 times, and over ten times lower in 2.", "DFT refines only the potential's lowest saddle for a stage, unless that fails. "], "molecules": {"In(OH)F2": {"spin": "singlet", "reacting_bonds": ["In–F 1.92 Å, order 0.89"], "charges_e": ["In +0.93"], "dipole_D": 2.15, "symmetry_number": 1}, "H2O": {"spin": "singlet", "reacting_bonds": ["H–O 0.96 Å, order 1.00"], "dipole_D": 2.05, "symmetry_number": 2}, "In(OH)2F": {"spin": "singlet", "reacting_bonds": ["In–O 1.96 Å, order 1.08"], "charges_e": ["In +0.88"], "dipole_D": 0.23, "symmetry_number": 2}, "HF": {"spin": "singlet", "reacting_bonds": ["H–F 0.93 Å, order 0.97"], "dipole_D": 1.9, "symmetry_number": 1}}, "reaction_enthalpy_at_298_K_kJ_mol": {"ωB97M-V": 22.5, "PW6B95-D3(BJ)": 22.4, "PBE0-D3(BJ)": 20.9, "r²SCAN-D4": 23.5, "CCSD(T)": 17.4, "range": "6.1 kJ/mol, 29% of their mean size", "signs": "agree"}, "of_which_zero_point_kJ_mol": -1.3, "reaction_entropy_at_298_K_J_mol_K": -14.2, "ωB97M-V_reaction_free_energy_at_1_bar_kJ_mol": {"100 °C": 27.8, "200 °C": 29.0, "300 °C": 30.1, "400 °C": 31.1}, "paths": [{"whole_spin": "singlet", "tries": 80, "path": "The lowest found. A lower one may exist.", "stages": [{"no_barrier": "On the potential the free products can fall together into the reactants' complex with no barrier. ωB97X-D3(BJ) single points at 21 places on that approach, from +0 to -127 kJ/mol over those molecules in their lowest spins, show none over 4 kJ/mol, though one between two of them wouldn't show, and that functional and basis tend to bind more than ωB97M-V does."}], "lowest_complexes_found": [{"what": "the reactants' complex", "enthalpy_over_the_free_reactants_at_298_K_kJ_mol": {"ωB97M-V": -87.8, "PW6B95-D3(BJ)": -82.0, "PBE0-D3(BJ)": -83.5, "r²SCAN-D4": -89.3, "range": "7.3 kJ/mol, 9% of their mean size", "signs": "agree"}, "entropy_at_298_K_J_mol_K": -130.2, "parting": ["In–F 1.95 Å, order 0.81", "H–O 0.97 Å, order 0.95"], "forming": ["In–O 2.28 Å, order 0.37", "H–F 2.50 Å, order 0.00"], "charge_on_the_first_reactants_atoms_e": -0.22}]}], "rates": {"no_saddle": "The methods enter only by the reaction's free energy, so their agreement says nothing of the rate's error.", "°C": [100, 200, 300, 400], "log10_rate_constant_cm3_per_molecule_and_s": {"ωB97M-V": [-13.2, -12.4, -11.9, -11.6], "PW6B95-D3(BJ)": [-13.2, -12.4, -11.9, -11.6], "PBE0-D3(BJ)": [-12.9, -12.3, -11.8, -11.4], "r²SCAN-D4": [-13.3, -12.5, -12.0, -11.6], "CCSD(T)": [-12.5, -11.9, -11.5, -11.2], "range": [0.8, 0.6, 0.5, 0.4]}, "ωB97M-V_log10_chance_per_collision": [-3.9, -3.2, -2.8, -2.4], "ωB97M-V_limited_at_300_°C_by": "the products' parting, so this is only a ceiling, and the need to line up can make the real rate far lower"}, "run_times": ["search over shapes, conformers and spins, with the learned potential OrbMol-v2, 4 runs (2 to 6 atoms): 12 to 23 s each on 4 vCPUs (AMD EPYC, Intel Xeon).", "ωB97X-D3(BJ) relaxations and vibrations, and single points in four functionals, in PySCF, 3 runs (2 to 5 atoms): 10 to 123 s each on 4 vCPUs (AMD EPYC, Intel Xeon).", "ωB97X-D3(BJ) relaxations and vibrations, and single points in four functionals, in PySCF (6 atoms): 174 s on 8 vCPUs (AMD EPYC).", "search for a reaction's path, with the learned potential OrbMol-v2 (8 atoms): 102 s on 16 vCPUs (Intel Xeon).", "ωB97X-D3(BJ) single points along a path, in PySCF (8 atoms): 149 s on 8 vCPUs (Intel Xeon).", "ωB97X-D3(BJ) relaxation of a complex, its vibrations, and single points in four functionals, in PySCF (8 atoms): 181 s on 8 vCPUs (AMD EPYC).", "CCSD(T) in a triple-zeta basis, and MP2 in that and a quadruple-zeta one, in PySCF, 2 runs (5 to 6 atoms): 87 to 230 s each on 8 vCPUs (AMD EPYC, Intel Xeon).", "CCSD(T) in a triple-zeta basis, and MP2 in that and a quadruple-zeta one, in PySCF, 2 runs (2 to 3 atoms): 4 to 5 s each on 4 vCPUs (AMD EPYC)."]}